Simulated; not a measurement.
{"material": "amorphous Si₆₀Y₂₃Mg₁₇ oxide", "family": "silicate, aluminate and oxynitride glasses", "design": {"Al": 0, "Mg": 17, "Sr": 0, "La": 0, "Y": 23, "Sc": 0, "Ta": 0, "Ti": 0, "nitrogen": 0}, "nominal_atomic_percent": {"Si": 22.1, "Y": 8.47, "Mg": 6.26, "O": 63.17}, "method": "One small cell of this glass, which a learned potential quenched from the melt. r²SCAN in the DFT code relaxed the atoms without spin, in a cell whose volume the potential had set, and HSE06 was run on the result. A gap lies between a cell's highest filled and lowest empty levels at Γ, so tail and defect states count. The formation energy is from the elements' crystals and O₂ and N₂ molecules, with no correction. The quench is many orders of magnitude faster than any real melt's, and the glass has no hydrogen or pores, so a deposited film may be denser or lighter. This composition may crystallise or unmix when it is really melted.", "check_against_measurements": "None of these values has been checked against measurements.", "atoms_in_the_cell": {"Mg": 5, "O": 50, "Si": 18, "Y": 6}, "shows_crystalline_order": false, "formation_energy_ev_per_atom": -3.105, "r2scan_gap_ev": 4.876, "hse06_gap_ev": 5.96, "relaxation": {"converged": true, "steps": 7, "energy_change_ev": -0.079, "largest_force_left_ev_per_angstrom": 0.055}, "structure_from_the_learned_potential": {"cubic_cell_side_angstrom": 10.236, "positions_angstrom": {"Mg": [[5.302, 9.121, 0.022], [5.453, 0.358, 4.052], [2.819, 9.818, 3.059], [8.11, 8.859, 4.312], [7.893, 3.01, 3.259]], "O": [[9.725, 10.075, 4.494], [7.557, 6.227, 4.722], [4.526, 3.143, 0.908], [7.155, 3.724, 5.03], [6.243, 8.853, 3.634], [3.517, 4.311, 3.704], [8.739, 2.321, 6.524], [0.54, 6.321, 1.411], [4.161, 6.946, 3.861], [6.883, 2.087, 1.858], [4.409, 8.398, 1.763], [6.294, 2.724, 7.325], [7.239, 5.117, 7.24], [2.037, 1.256, 0.615], [1.667, 1.167, 3.387], [9.745, 2.431, 4.173], [0.357, 6.878, 6.641], [9.982, 1.558, 9.605], [7.566, 9.137, 0.328], [4.409, 1.216, 2.561], [0.892, 1.809, 6.51], [3.456, 8.781, 9.555], [1.618, 7.28, 8.872], [8.331, 4.798, 2.56], [5.578, 9.397, 6.553], [7.93, 6.44, 0.139], [3.776, 9.901, 4.769], [9.309, 7.956, 8.714], [3.48, 5.41, 0.527], [9.758, 0.936, 1.948], [5.542, 0.821, 0.076], [5.166, 5.346, 5.608], [10.129, 5.311, 8.767], [8.097, 8.73, 6.236], [2.583, 5.733, 5.693], [3.0, 3.477, 8.983], [0.266, 4.362, 5.796], [1.246, 9.722, 8.122], [7.742, 3.412, 9.436], [8.918, 7.477, 2.978], [6.361, 6.588, 2.437], [3.614, 0.729, 7.261], [5.4, 4.576, 9.062], [6.654, 8.065, 8.516], [0.572, 3.248, 1.364], [7.699, 0.216, 7.993], [0.622, 6.312, 4.095], [3.171, 8.391, 6.901], [1.43, 8.385, 2.577], [6.881, 1.235, 4.953]], "Si": [[0.079, 0.975, 3.521], [6.709, 3.986, 8.34], [4.073, 4.203, 9.903], [5.36, 1.788, 1.353], [5.299, 7.717, 2.96], [10.127, 2.815, 5.777], [2.428, 8.626, 8.316], [7.795, 6.21, 3.075], [6.963, 9.153, 7.302], [3.99, 9.716, 6.349], [0.496, 1.707, 0.799], [7.906, 7.84, 9.646], [0.984, 5.814, 5.571], [0.154, 6.775, 8.264], [3.843, 5.545, 4.669], [6.754, 5.2, 5.692], [7.174, 2.372, 6.019], [0.34, 7.181, 2.763]], "Y": [[7.816, 1.108, 10.043], [2.139, 1.626, 8.464], [2.556, 7.255, 0.795], [2.688, 2.93, 2.328], [9.711, 10.171, 6.904], [9.289, 4.761, 0.399]]}}, "structure_relaxed_by_dft": {"cubic_cell_side_angstrom": 10.236, "positions_angstrom": {"Mg": [[5.283, 9.123, 0.051], [5.434, 0.37, 4.095], [2.79, 9.838, 3.057], [8.114, 8.92, 4.285], [7.893, 3.047, 3.264]], "O": [[9.725, 10.099, 4.483], [7.538, 6.226, 4.736], [4.572, 3.15, 0.936], [7.13, 3.718, 5.028], [6.241, 8.888, 3.628], [3.467, 4.365, 3.693], [8.736, 2.345, 6.526], [0.53, 6.323, 1.403], [4.166, 6.972, 3.893], [6.916, 2.071, 1.879], [4.393, 8.409, 1.788], [6.277, 2.729, 7.33], [7.241, 5.112, 7.243], [2.049, 1.221, 0.613], [1.673, 1.202, 3.41], [9.732, 2.454, 4.157], [0.337, 6.872, 6.635], [9.98, 1.501, 9.603], [7.52, 9.099, 0.297], [4.427, 1.234, 2.581], [0.888, 1.804, 6.483], [3.46, 8.762, 9.552], [1.612, 7.276, 8.864], [8.331, 4.823, 2.557], [5.589, 9.385, 6.498], [7.911, 6.415, 0.101], [3.751, 9.888, 4.767], [9.302, 7.947, 8.703], [3.486, 5.392, 0.566], [9.767, 0.923, 1.944], [5.557, 0.817, 0.11], [5.151, 5.328, 5.617], [10.129, 5.31, 8.766], [8.118, 8.743, 6.206], [2.578, 5.754, 5.716], [3.033, 3.449, 9.04], [0.274, 4.368, 5.789], [1.274, 9.733, 8.117], [7.748, 3.397, 9.438], [8.905, 7.488, 2.969], [6.349, 6.606, 2.455], [3.66, 0.704, 7.279], [5.421, 4.605, 9.074], [6.664, 8.026, 8.46], [0.582, 3.222, 1.325], [7.692, 0.185, 7.992], [0.638, 6.319, 4.079], [3.176, 8.374, 6.902], [1.412, 8.397, 2.569], [6.888, 1.227, 4.979]], "Si": [[0.085, 1.004, 3.513], [6.714, 3.98, 8.35], [4.107, 4.203, 9.924], [5.388, 1.791, 1.38], [5.294, 7.737, 2.982], [10.119, 2.821, 5.766], [2.429, 8.615, 8.314], [7.785, 6.224, 3.09], [6.965, 9.125, 7.269], [3.986, 9.69, 6.347], [0.516, 1.679, 0.777], [7.888, 7.81, 9.608], [0.978, 5.826, 5.566], [0.146, 6.769, 8.26], [3.83, 5.566, 4.684], [6.743, 5.19, 5.7], [7.165, 2.371, 6.032], [0.333, 7.189, 2.749]], "Y": [[7.825, 1.052, 10.065], [2.167, 1.636, 8.425], [2.559, 7.242, 0.791], [2.694, 2.954, 2.299], [9.708, 10.183, 6.934], [9.287, 4.76, 0.391]]}}, "run_times": ["a learned potential's quench at 7 K/ps in LAMMPS, 4 melts to a run, 4 runs (399 to 402 atoms): 3,793 to 4,166 s each on 4 vCPUs (AMD EPYC).", "a learned potential's quench of 6 small cells in LAMMPS (79 atoms): 273 s on 4 vCPUs (AMD EPYC).", "r²SCAN relaxation, 6 runs (79 to 81 atoms): 23 to 92 s each on 16 vCPUs (AMD EPYC).", "r²SCAN single point, 6 runs (79 to 81 atoms): 5 to 11 s each on 16 vCPUs (AMD EPYC).", "HSE06 single point, 6 runs (79 to 81 atoms): 16 to 30 s each on 16 vCPUs (AMD EPYC)."]}